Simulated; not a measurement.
{"material": "C222₁ BaNb₂O₆(021) on F-43m GaP(100)", "family": "junctions of semiconductors and insulators", "design": {"substrate": "GaP", "film": "BaNb2O6", "fit": 1}, "method": "One abrupt interface between two stoichiometric slabs in vacuum, at 0 K, with the film strained to the substrate. Indices are on the axes of each space group's standard setting. Each crystal was relaxed beforehand in r²SCAN+rVV10 in VASP. The learned potential PET-MAD ranked its faces and endings, and with D3 chose the arrangement, and but for magnetic metals and some other magnets set the film's thinning and inner displacements and each slab's far face, which DFT holds as they are. r²SCAN+rVV10 in our DFT code (PAW, 480 eV, dipole correction) relaxed up to 6 Å on each side of the interface, and the same atoms of each slab alone, for up to three pairs of endings. The values are those of the pair with the highest work of separation less the cost of its two cuts, which is the potential's less what the bare slabs gain in DFT. Band edges are those of the unstrained bulk crystals in HSE06, plus any spin–orbit shift from r²SCAN in VASP, lined up by the atoms' potentials in each slab's middle, and followed to the interface along any field there.", "check_against_measurements": {"summary": "The valence offsets were compared with published measurements on 103 pairs, whatever face was measured, and the conduction offsets on 40, many of them derived from measured gaps. They were 0.91 and 0.93 eV off (root mean square). Half of the valence offsets were within 0.38 eV, but 19 missed by over 1 eV, and the worst by 3.9 eV. Sorted afterwards, those with a face that is said to be made neutral by a partly filled plane, or with a warning of a field, did no better than predicting no change, and those with a gap of over 6 eV were about 1.2 eV off. The work and the dipole are unchecked. About a fifth of the library was added after this comparison: most of its magnets, ordered alloys and semimetals, every crystal of over 24 atoms, and those with Pr, Nd or a noble gas.", "properties": {"valence offset": {"bar": "missed, with a mean error in a change of 0.92 eV, against a bar of 0.35 and 1.76 for predicting no change", "least_change_taken_as_resolved": "0.95 eV"}, "conduction offset": {"bar": "missed, with a mean error in a change of 0.70 eV, against a bar of 0.35 and 1.42 for predicting no change", "least_change_taken_as_resolved": "0.95 eV"}}}, "known_limit": "Our DFT code often warns that a k-mesh, which is shifted off Γ, lacks the crystal's symmetry. For 107 bulk crystals with that warning, the HSE06 gaps were within 0.1 eV of VASP's. Its effect on the slabs is untested.", "warnings": ["Only those faces of BaNb₂O₆ that have small cells were tried, so it may have one of lower energy.", "Nothing tests how far the two crystals would react in time, or whether this interface could be grown. Other faces, endings or oxygen contents can give very different values."], "caution": "Some of these results are doubtful; see the notes after them.", "substrate": {"formula": "GaP", "space_group": "F-43m", "lattice_lengths_A": [5.434, 5.434, 5.434], "face": "(100)", "cells_in_the_ending": 2, "outer_planes_before_relaxing": "Ga, P₂ at 1.4 Å, Ga₂ at 2.7 Å", "on_the_relaxed_bare_face": "each element's outermost atom lies at a depth of 0.0 Å for Ga and 0.2 Å for P", "hse06_gap_eV": 2.21, "r2scan_rvv10_gap_without_spin_orbit_coupling_eV": 1.79, "spin_orbit_coupling_included": true, "bare_ionisation_energy_eV": 5.29, "bare_electron_affinity_eV": 3.08}, "film": {"formula": "BaNb2O6", "space_group": "C222_1", "lattice_lengths_A": [7.748, 12.237, 10.291], "face": "(021)", "cells_in_the_ending": 1, "outer_planes_before_relaxing": "BaO₃, Ba at 0.6 Å, Nb₂O₅ at 1.5 Å, Nb₂ at 1.9 Å (the cut goes through a plane of Ba₂O₆, and leaves it partly filled, with BaO₃)", "on_the_relaxed_bare_face": "each element's outermost atom lies at a depth of 0.0 Å for O, 0.5 Å for Ba and 1.6 Å for Nb", "note": "The lattice lengths are the unstrained crystal's, and the bare levels the strained film's.", "hse06_gap_eV": 4.34, "r2scan_rvv10_gap_without_spin_orbit_coupling_eV": 3.36, "spin_orbit_coupling_included": true, "bare_ionisation_energy_eV": 7.22, "bare_electron_affinity_eV": 2.87}, "fit": "1 cell of BaNb₂O₆(021) on 6 of GaP(100), with [100] along [01-1], in 88.6 Å² and 228 atoms; the film is strained by −0.8% and −3.7% in the plane and +2.3% along its normal", "values": {"valence_offset_eV": -3.84, "conduction_offset_eV": -1.71, "work_of_separation_J_per_m2": 0.64, "shortest_distance_across_A": 1.93, "interface_dipole_eV": -1.92, "alignment": "staggered (type II), with the lower conduction edge in BaNb₂O₆ and the higher valence edge in GaP"}, "standard_errors": {}, "definitions": {"valence_offset_eV": "The film's valence edge less the substrate's.", "conduction_offset_eV": "The film's conduction edge less the substrate's.", "work_of_separation_J_per_m2": "The energy to part the interface into two relaxed slabs, with the film still strained.", "shortest_distance_across_A": "The shortest distance between an atom of the substrate and one of the film.", "interface_dipole_eV": "How far joining raises the film's levels against the substrate's, from where a common vacuum level puts them."}, "search": ["the learned potential PET-MAD, with D3's dispersion, relaxed 32 placings of 2 pairs of endings, and has a work of separation of 0.78 J/m² for this one", "GaP(100) is made neutral by a partly filled outer plane, and ends, before relaxing and in 2 cells of its face, in Ga, P₂ at 1.4 Å, Ga₂ at 2.7 Å", "BaNb₂O₆ ends, before relaxing and in one cell of its face, in BaO₃, Ba at 0.6 Å, Nb₂O₅ at 1.5 Å, Nb₂ at 1.9 Å (the cut goes through a plane of Ba₂O₆, and leaves it partly filled, with BaO₃)", "BaNb₂O₆ is chiral, and the search may have laid it in either hand"], "other_endings": ["in the same DFT with GaP ending in P, Ga₂ at 1.4 Å, P₂ at 2.7 Å, which ranks 0.41 J/m² behind: valence offset −3.03 eV, conduction offset −0.90 eV, dipole −2.51 eV and work of separation 0.59 J/m², with a bare ionisation energy of 6.70 eV for GaP and O–P nearest across (its joined cell's furthest atom, of O, moved 0.86 Å; less sure, for a field in a slab and states deep in a bare slab's gap)"], "bonding": "shortest distance across 1.93 Å (O–Ga, the film's atom first); contacts within 1.17 times their covalent radii and 0.7 Å of both atoms' shortest: O–Ga 3.4 per nm² at 1.93–2.01 Å, Ba–P 3.4 per nm² at 2.99–3.49 Å, Ba–Ga 1.1 per nm² at 3.58 Å", "structure": {"cell_A": [[0.0, 7.685, 0.0], [-11.528, -3.843, 0.0], [0.0, 0.0, 53.76]], "symbols": "Ga P P Ga Ga P P Ga Ga P P Ga Ga P P Ga Ga P P Ga Ga P P Ga Ga P P Ga Ga P P Ga Ga P P Ga Ga P P Ga Ga P P Ga Ga P P Ga Ga P P Ga Ga P P Ga Ga P P Ga Ga P P Ga Ga P P Ga Ga P P Ga Ga P P Ga Ga P P Ga Ga P P Ga O Ba O O Ba O Nb O O Nb O O Nb Nb O O O O O O O O Nb Nb O O Nb O O Nb O Ba O O Ba O O Ba O O Ba O Nb O O Nb O O Nb Nb O O O O O O O O Nb Nb O O Nb O O Nb O Ba O O Ba O O Ba O O Ba O Nb O O Nb O O Nb Nb O O O O O O O O Nb Nb O O Nb O O Nb O Ba O O Ba O O Ba O O Ba O Nb O O Nb O O Nb Nb O O O O O O O O Nb Nb O O Nb O O Nb O Ba O O Ba O", "substrate_atoms": 84, "positions_from_the_learned_potential_A": [[-9.61, -1.92, 6.56], [-9.6, 3.59, 6.69], [-5.76, 4.1, 6.69], [-11.52, 3.84, 8.14], [-7.68, 3.84, 8.14], [-7.69, -1.92, 9.52], [-7.68, 1.92, 9.52], [-5.76, 1.92, 10.88], [-9.61, 1.92, 10.87], [-9.61, 3.84, 12.23], [-5.76, 3.84, 12.23], [-7.69, -0.0, 13.59], [-7.69, 3.84, 13.59], [-7.69, -1.92, 14.95], [-7.69, 1.92, 14.95], [-9.61, -1.92, 16.31], [-9.61, 1.92, 16.31], [-9.61, 3.84, 17.67], [-5.76, 3.84, 17.67], [-7.7, 0.02, 19.03], [-7.66, 3.85, 19.08], [-7.65, -1.87, 20.4], [-7.64, 1.91, 20.42], [-5.72, 1.83, 21.86], [-5.71, -1.75, 21.81], [-9.95, 3.86, 23.16], [-5.74, 3.9, 22.96], [-7.82, 4.23, 23.77], [-1.92, 5.77, 6.56], [-1.92, 3.59, 6.69], [-9.6, 0.25, 6.69], [-3.84, 3.84, 8.14], [-11.53, -0.0, 8.14], [-0.0, 5.76, 9.52], [-11.52, -1.92, 9.52], [-9.6, -1.92, 10.88], [-1.92, 1.92, 10.87], [-1.92, 3.84, 12.23], [-9.61, 0.0, 12.23], [-0.0, 0.0, 13.59], [0.0, 3.84, 13.59], [-11.53, 1.92, 14.95], [-11.53, -1.92, 14.95], [-1.92, 5.76, 16.31], [-1.92, 1.92, 16.31], [-1.92, 3.84, 17.67], [-9.61, 0.0, 17.67], [-11.53, 3.83, 19.04], [-11.53, -0.01, 19.01], [-0.0, 5.73, 20.37], [-0.03, 1.93, 20.37], [-9.61, -1.96, 21.73], [-9.58, 2.01, 21.74], [-2.22, 3.8, 23.1], [-9.4, 0.04, 23.16], [-0.05, 3.85, 23.0], [-5.76, 1.92, 6.56], [-5.76, -0.25, 6.69], [-1.92, 0.25, 6.69], [-7.68, -0.0, 8.14], [-3.84, -0.0, 8.14], [-3.84, 1.92, 9.52], [-3.84, 5.76, 9.52], [-1.92, 5.76, 10.88], [-5.76, -1.92, 10.87], [-5.76, 0.0, 12.23], [-1.92, -0.0, 12.23], [-3.84, 3.84, 13.59], [-3.84, -0.0, 13.59], [-3.84, 1.92, 14.95], [-3.84, 5.76, 14.95], [-5.76, 1.92, 16.31], [-5.76, -1.92, 16.31], [-5.76, 0.0, 17.67], [-1.92, 0.0, 17.67], [-3.85, 3.83, 19.04], [-3.84, 0.0, 19.02], [-3.87, 1.9, 20.37], [-3.87, 5.78, 20.34], [-1.98, 5.8, 21.72], [-1.99, 1.79, 21.76], [-5.7, 0.0, 23.39], [-1.62, -0.08, 23.11], [-3.51, -0.23, 24.42], [-7.0, 5.13, 47.2], [-10.76, -0.3, 46.79], [-1.03, 1.73, 46.88], [-1.28, 5.21, 47.0], [-5.02, 3.57, 46.22], [-7.99, -0.19, 46.0], [-1.64, 1.48, 45.22], [-9.78, 1.77, 45.32], [-2.04, -0.37, 45.28], [-1.75, 5.38, 45.29], [-1.24, 3.54, 44.92], [-9.63, -2.4, 45.52], [-7.77, 1.5, 45.02], [-7.7, -2.11, 45.63], [-5.99, -1.99, 44.69], [-5.91, 1.18, 44.7], [-7.48, 3.28, 45.43], [-3.41, 2.02, 44.68], [-3.51, 4.98, 44.75], [-10.4, -0.31, 43.81], [-0.51, 1.25, 43.67], [-0.69, 5.76, 43.58], [-10.33, 1.78, 43.48], [-10.04, -2.12, 43.56], [-8.23, 1.4, 43.23], [-5.23, 3.47, 43.26], [-4.74, 5.6, 43.25], [-4.14, -0.35, 43.2], [-8.18, -2.09, 43.39], [-4.7, 1.68, 43.22], [-9.93, 3.53, 43.05], [-1.3, 3.47, 42.12], [-5.9, 5.69, 41.69], [-5.89, 1.32, 41.68], [-7.55, 3.55, 41.59], [-10.35, 1.14, 41.63], [-10.27, -1.83, 41.6], [-1.73, -0.34, 41.6], [-3.43, 5.14, 41.71], [-3.4, 1.84, 41.69], [-7.81, -0.35, 41.08], [-10.81, 3.48, 40.22], [-4.55, 5.52, 40.11], [-1.0, 1.82, 40.04], [-5.09, 3.49, 40.12], [-4.64, 1.69, 40.08], [-4.07, -0.36, 40.11], [-1.02, 5.14, 40.02], [-10.54, -2.42, 39.79], [-10.55, 1.45, 39.74], [-8.66, 1.9, 39.46], [-8.64, -2.6, 39.45], [-10.31, -0.35, 39.37], [-6.09, -1.79, 39.0], [-6.1, 1.07, 38.98], [-1.89, -0.35, 38.53], [-3.53, 5.11, 38.47], [-3.52, 1.89, 38.47], [-1.62, 1.46, 38.21], [-1.6, 5.28, 38.13], [-11.16, -2.53, 37.91], [-8.08, -0.35, 37.83], [-7.55, 1.74, 37.84], [-7.03, 3.51, 37.83], [-11.18, 1.85, 37.89], [-7.6, -2.13, 37.81], [-1.4, 3.48, 37.69], [-4.36, -0.36, 36.84], [-8.83, 1.83, 36.35], [-8.84, -2.55, 36.32], [-10.49, -0.35, 36.29], [-1.82, 1.15, 36.27], [-1.83, 5.86, 36.26], [-4.68, 3.49, 36.25], [-6.34, 1.32, 36.25], [-6.35, -2.0, 36.23], [-10.82, 3.49, 35.7], [-2.29, 3.48, 34.84], [-7.56, 1.67, 34.72], [-4.01, 5.66, 34.65], [-8.1, -0.35, 34.74], [-7.65, -2.16, 34.7], [-7.08, 3.49, 34.73], [-4.03, 1.29, 34.63], [-2.03, 5.26, 34.4], [-2.03, 1.45, 34.36], [-0.14, 1.9, 34.08], [-0.13, 5.09, 34.06], [-1.79, -0.35, 33.99], [-9.11, 2.05, 33.62], [-9.11, -2.77, 33.6], [-4.9, 3.49, 33.15], [-6.54, 1.27, 33.09], [-6.53, -1.95, 33.09], [-4.63, 5.3, 32.83], [-4.61, 1.44, 32.75], [-2.65, 5.16, 32.52], [-11.09, 3.49, 32.45], [-10.56, -2.1, 32.46], [-10.04, -0.34, 32.45], [-2.67, 1.85, 32.51], [-10.61, 1.71, 32.43], [-4.41, -0.36, 32.31], [-7.37, 3.49, 31.46], [-0.24, 1.85, 30.89], [-0.29, 5.16, 30.86], [-1.93, -0.35, 31.01], [-4.83, 4.97, 30.88], [-4.85, 2.01, 30.87], [-7.63, -0.35, 31.05], [-9.27, -2.51, 30.86], [-9.32, 1.83, 30.85], [-2.29, 3.51, 30.45], [-5.16, -0.4, 29.45], [-10.4, -2.17, 29.31], [-6.98, 1.77, 29.3], [-11.03, 3.54, 29.35], [-10.6, 1.74, 29.31], [-10.01, -0.34, 29.3], [-7.0, 5.18, 29.15], [-4.92, 1.38, 29.04], [-5.14, 5.24, 29.0], [-3.08, 5.7, 28.67], [-2.95, 1.26, 28.81], [-4.66, 3.45, 28.62], [-0.33, 2.03, 27.92], [-0.4, 5.03, 27.99], [-7.79, -0.22, 27.03], [-9.26, -2.5, 27.78], [-9.36, 1.85, 27.77], [-7.48, 1.69, 27.51], [-7.49, -2.17, 27.0], [-5.54, 1.28, 27.23], [-2.22, 3.54, 26.83], [-2.13, 5.45, 27.12], [-1.35, -0.35, 27.03], [-5.58, 5.6, 27.07], [-1.97, 1.38, 27.19], [-7.24, 3.35, 26.71], [-10.38, -0.32, 26.37], [-3.18, 5.95, 25.64], [-3.11, 1.2, 25.7], [-4.61, 3.39, 25.72], [-7.89, -2.26, 25.21]], "relaxed_positions_A": [[-9.61, -1.92, 6.56], [-9.6, 3.59, 6.69], [-5.76, 4.1, 6.69], [-11.52, 3.84, 8.14], [-7.68, 3.84, 8.14], [-7.69, -1.92, 9.52], [-7.68, 1.92, 9.52], [-5.76, 1.92, 10.88], [-9.61, 1.92, 10.87], [-9.61, 3.84, 12.23], [-5.76, 3.84, 12.23], [-7.69, 0.0, 13.59], [-7.69, 3.84, 13.59], [-7.69, -1.92, 14.95], [-7.69, 1.92, 14.95], [-9.61, -1.92, 16.31], [-9.61, 1.92, 16.31], [-9.61, 3.84, 17.67], [-5.76, 3.84, 17.67], [-7.7, 0.03, 19.03], [-7.66, 3.86, 19.06], [-7.66, -1.87, 20.41], [-7.64, 1.92, 20.42], [-5.72, 1.83, 21.86], [-5.73, -1.71, 21.81], [-9.92, 3.84, 23.21], [-5.69, 3.93, 22.96], [-7.78, 4.2, 23.72], [-1.92, 5.77, 6.56], [-1.92, 3.59, 6.69], [-9.6, 0.25, 6.69], [-3.84, 3.84, 8.14], [-11.53, -0.0, 8.14], [-0.0, 5.76, 9.52], [-11.52, -1.92, 9.52], [-9.6, -1.92, 10.88], [-1.92, 1.92, 10.87], [-1.92, 3.84, 12.23], [-9.61, 0.0, 12.23], [0.0, 0.0, 13.59], [0.0, 3.84, 13.59], [-11.53, 1.92, 14.95], [-11.53, -1.92, 14.95], [-1.92, 5.76, 16.31], [-1.92, 1.92, 16.31], [-1.92, 3.84, 17.67], [-9.61, 0.0, 17.67], [-11.53, 3.83, 19.03], [-11.53, -0.02, 19.02], [-0.0, 5.73, 20.38], [-0.02, 1.92, 20.4], [-9.59, -1.96, 21.75], [-9.57, 2.01, 21.74], [-2.22, 3.8, 23.15], [-9.4, 0.04, 23.17], [-0.06, 3.88, 22.97], [-5.76, 1.92, 6.56], [-5.76, -0.25, 6.69], [-1.92, 0.25, 6.69], [-7.68, -0.0, 8.14], [-3.84, -0.0, 8.14], [-3.84, 1.92, 9.52], [-3.84, 5.76, 9.52], [-1.92, 5.76, 10.88], [-5.76, -1.92, 10.87], [-5.76, 0.0, 12.23], [-1.92, 0.0, 12.23], [-3.84, 3.84, 13.59], [-3.84, 0.0, 13.59], [-3.84, 1.92, 14.95], [-3.84, 5.76, 14.95], [-5.76, 1.92, 16.31], [-5.76, -1.92, 16.31], [-5.76, 0.0, 17.67], [-1.92, 0.0, 17.67], [-3.85, 3.84, 19.04], [-3.84, 0.01, 19.01], [-3.86, 1.9, 20.39], [-3.87, 5.79, 20.36], [-1.98, 5.81, 21.73], [-1.98, 1.78, 21.78], [-5.75, 0.04, 23.45], [-1.63, -0.08, 23.16], [-3.56, -0.23, 24.38], [-6.99, 5.12, 47.18], [-10.75, -0.31, 46.77], [-1.02, 1.72, 46.86], [-1.27, 5.2, 46.98], [-5.01, 3.56, 46.2], [-7.98, -0.2, 45.98], [-1.62, 1.48, 45.2], [-9.77, 1.76, 45.3], [-2.03, -0.38, 45.26], [-1.74, 5.37, 45.27], [-1.23, 3.53, 44.9], [-9.62, -2.41, 45.5], [-7.76, 1.49, 45.0], [-7.69, -2.12, 45.61], [-5.98, -2.0, 44.67], [-5.9, 1.17, 44.68], [-7.47, 3.27, 45.41], [-3.4, 2.01, 44.66], [-3.5, 4.97, 44.73], [-10.39, -0.32, 43.79], [-0.5, 1.25, 43.65], [-0.68, 5.75, 43.56], [-10.32, 1.77, 43.46], [-10.03, -2.13, 43.54], [-8.22, 1.39, 43.21], [-5.22, 3.47, 43.24], [-4.73, 5.59, 43.23], [-4.13, -0.36, 43.18], [-8.17, -2.1, 43.37], [-4.69, 1.68, 43.2], [-9.92, 3.52, 43.03], [-1.29, 3.46, 42.1], [-5.89, 5.68, 41.67], [-5.88, 1.31, 41.66], [-7.54, 3.54, 41.57], [-10.34, 1.13, 41.61], [-10.26, -1.84, 41.58], [-1.71, -0.35, 41.58], [-3.42, 5.13, 41.69], [-3.39, 1.83, 41.67], [-7.8, -0.36, 41.06], [-10.8, 3.47, 40.2], [-4.54, 5.51, 40.08], [-0.99, 1.81, 40.02], [-5.08, 3.49, 40.1], [-4.62, 1.68, 40.06], [-4.06, -0.36, 40.09], [-1.0, 5.13, 40.0], [-10.53, -2.43, 39.76], [-10.54, 1.44, 39.72], [-8.65, 1.89, 39.44], [-8.63, -2.61, 39.43], [-10.3, -0.36, 39.35], [-6.08, -1.8, 38.98], [-6.08, 1.06, 38.96], [-1.88, -0.36, 38.51], [-3.52, 5.1, 38.45], [-3.51, 1.88, 38.45], [-1.61, 1.45, 38.19], [-1.59, 5.27, 38.11], [-11.15, -2.54, 37.89], [-8.07, -0.36, 37.81], [-7.54, 1.73, 37.82], [-7.01, 3.5, 37.81], [-11.17, 1.84, 37.87], [-7.59, -2.14, 37.79], [-1.39, 3.47, 37.67], [-4.34, -0.37, 36.82], [-8.82, 1.82, 36.33], [-8.82, -2.56, 36.3], [-10.48, -0.36, 36.27], [-1.81, 1.14, 36.25], [-1.82, 5.85, 36.24], [-4.67, 3.48, 36.23], [-6.33, 1.32, 36.23], [-6.34, -2.01, 36.21], [-10.81, 3.48, 35.68], [-2.28, 3.47, 34.82], [-7.55, 1.67, 34.7], [-4.0, 5.65, 34.63], [-8.09, -0.36, 34.72], [-7.64, -2.16, 34.68], [-7.07, 3.48, 34.71], [-4.02, 1.28, 34.61], [-2.02, 5.26, 34.38], [-2.02, 1.44, 34.34], [-0.13, 1.89, 34.06], [-0.11, 5.08, 34.04], [-1.78, -0.36, 33.97], [-9.09, 2.05, 33.6], [-9.09, -2.78, 33.58], [-4.89, 3.48, 33.13], [-6.53, 1.26, 33.07], [-6.52, -1.96, 33.07], [-4.62, 5.3, 32.81], [-4.6, 1.43, 32.73], [-2.63, 5.15, 32.5], [-11.08, 3.48, 32.43], [-10.55, -2.11, 32.44], [-10.02, -0.35, 32.43], [-2.65, 1.84, 32.49], [-10.6, 1.7, 32.41], [-4.4, -0.37, 32.29], [-7.35, 3.48, 31.44], [-0.24, 1.85, 30.9], [-0.29, 5.15, 30.88], [-1.92, -0.36, 30.95], [-4.8, 4.97, 30.88], [-4.86, 1.99, 30.87], [-7.65, -0.36, 30.97], [-9.27, -2.51, 30.87], [-9.31, 1.83, 30.86], [-2.29, 3.5, 30.37], [-5.2, -0.41, 29.44], [-10.4, -2.19, 29.28], [-6.98, 1.78, 29.25], [-11.02, 3.53, 29.36], [-10.59, 1.71, 29.28], [-9.99, -0.35, 29.31], [-7.0, 5.16, 29.18], [-4.95, 1.37, 29.01], [-5.16, 5.23, 28.97], [-3.09, 5.69, 28.67], [-2.97, 1.23, 28.79], [-4.67, 3.43, 28.62], [-0.33, 2.04, 27.97], [-0.39, 5.02, 28.03], [-7.81, -0.24, 27.04], [-9.26, -2.5, 27.77], [-9.35, 1.85, 27.79], [-7.47, 1.67, 27.44], [-7.5, -2.2, 26.93], [-5.53, 1.27, 27.2], [-2.2, 3.54, 26.85], [-2.14, 5.45, 27.1], [-1.31, -0.37, 27.04], [-5.59, 5.58, 27.06], [-1.97, 1.34, 27.17], [-7.25, 3.35, 26.66], [-10.39, -0.31, 26.33], [-3.21, 5.96, 25.68], [-3.11, 1.19, 25.72], [-4.59, 3.38, 25.68], [-7.9, -2.22, 25.17]], "largest_force_eV_per_A": 0.066}, "notes_on_the_results": {"warnings": ["GaP's bare levels, and so the dipole, are those of its partly filled plane, and may be far from a real surface's. So may the line-up, where the crystals hardly bond.", "The slab of BaNb₂O₆ carries a field, by which its levels are put 0.21 eV lower at the interface than in its middle. The values are less sure for that.", "BaNb₂O₆'s bare levels, and so the dipole, are those of its partly filled plane, and may be far from a real surface's. So may the line-up, where the crystals hardly bond.", "The joined cell has rearranged, moving an atom of Ga in GaP by 1.5 Å, and another search could end elsewhere."]}, "run_times": ["structure search with the learned potential PET-MAD and D3 (228 atoms): 785 s on 16 vCPUs (AMD EPYC).", "r²SCAN+rVV10 potentials and edges of a bulk crystal in our DFT code, 2 runs (2 to 36 atoms): 3 to 14 s each on 16 vCPUs (AMD EPYC).", "HSE06 band edges of a bulk crystal in our DFT code (2 atoms): 8 s on 16 vCPUs (Intel Xeon).", "HSE06 band edges of a bulk crystal in our DFT code (36 atoms): 18 s on 60 vCPUs (AMD EPYC).", "r²SCAN+rVV10 relaxation of a slab in our DFT code, 5 runs (84 to 228 atoms): 73 to 2,069 s each on 16 vCPUs (AMD EPYC, Intel Xeon).", "r²SCAN+rVV10 single point of a slab in our DFT code, 5 runs (84 to 228 atoms): 40 to 400 s each on 16 vCPUs (AMD EPYC, Intel Xeon)."]}